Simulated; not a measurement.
{"formula": "FrCl", "space_group": "Fm-3m", "property": "effective masses", "method": {"name": "r²SCAN+rVV10 without spin–orbit coupling or phonons, as the bare bands' conductivity masses, averaged over each edge's carriers at 300 K", "program": "The DFT code and BoltzTraP2 26.3.1", "known_error": "In our tests against HSE06 with spin–orbit coupling, r²SCAN's mean masses were 8% off for the electrons of 12 semiconductors and 13% off for the holes of nine, which were mostly too light."}, "notes": ["The distance to the next band is the least at one k-point, among the states within 0.1 eV of the edge.", "Spin–orbit coupling on its heavy atoms can change the masses markedly.", "The remaining notes are on the crystal's structure and ground state.", "Nearly all the compounds of Fr from which the hull is built are copies of like elements' compounds, so a missing competing phase is likelier than usual.", "The gap of a halide in r²SCAN+rVV10 is typically 25 to 35% too narrow, by our tests.", "With spin–orbit coupling a gap in r²SCAN+rVV10 is usually too narrow, so it needn't be nearer the real one than the gap without."], "values": {"electron_mass_mₑ": 0.36, "electron_density_of_states_mass_mₑ": 0.36, "effective_density_of_conduction_states_at_300_K_per_cm3": 5.4e+18, "conduction_bottom_at": "Γ", "distance_to_the_next_conduction_band_eV": 2.5, "hole_mass_mₑ": 1.7, "hole_density_of_states_mass_mₑ": 7.4, "effective_density_of_valence_states_at_300_K_per_cm3": 5e+20, "valence_top_at": "X", "distance_to_the_next_valence_band_eV": 0.0}, "structure": {"cell": {"a": 7.069}, "sites": [["Fr", "4a", 0, 0, 0], ["Cl", "4b", 0.5, 0.5, 0.5]], "relaxed_in": "r²SCAN+rVV10", "starting_structure": "a guess, made by putting other elements into another crystal's structure, with its cell estimated from like compounds, by learned potentials and a fit to DFT's volumes"}, "ground_state": {"method": "r²SCAN+rVV10", "program": "dft", "energy_above_hull_meV_per_atom": 48, "magnetic_order": "none"}, "notes_on_the_results": {"notes": ["The remaining notes are on the crystal's structure and ground state.", "The crystal lies 48 meV per atom above another structure of this formula, one built by analogy with a form of CsCl, in space group Pm-3m."]}, "run_times": {"this_property": ["r²SCAN+rVV10 single point with band energies, 6 runs (2 atoms, 5×5×5 k-mesh): from 5 s (bands at 35 k-points) to 12 s (bands at 249 k-points) on 4 vCPUs (Intel Xeon), summing to 51 s.", "BoltzTraP2, band interpolation and Boltzmann transport (2 atoms, 4 bands, 445 irreducible k-points): 30 s on 4 vCPUs (AMD EPYC).", "Together these used 5.4 vCPU-minutes."]}}